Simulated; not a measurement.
{"property": "segregation of a dopant, solute or vacancy to a planar fault", "host": "AlSb", "host_structure": "zinc-blende", "fault": "intrinsic stacking fault on (1 1 1)", "guest": "S on a site of Sb, at a charge of +1", "series": ["Guests on sites of Sb at the intrinsic stacking fault on (1 1 1) in zinc-blende AlSb"], "definition": "A segregation energy is that of the cell with the guest at a site, less that with it at the reference, 13.8 Å from the fault's middle. A negative one means that the fault binds the guest. The cell has a uniform background of opposite charge, and no free carriers. The record is for this charge alone, which needn't be the stable one. The fault is polar: in r²SCAN an electron's potential energy steps by +0.005 eV across it, as the height rises towards the cation face. So a positive guest lies 0.005 eV higher anywhere below the fault, until free carriers screen the step. Its energies are shifted to count from the crystal on the other side, with the repeated cell's own field taken out. Every method takes r²SCAN's step, so they agree more than they otherwise would. ", "method": "r²SCAN in VASP 6.6.1, with plane waves and PAW, in a fixed periodic cell of 192 sites, in which the faults lie 29 Å apart and the guest 15.1 Å from its images. The learned potential PET-MAD, which knows no charge, relaxed 20 starts, with the guest or its neighbours pushed off each site. r²SCAN relaxed every atom, from each ideal site, shaken and without symmetry. It took the PAW files Sb_GW, Al and S, and our own optimiser moved the atoms. Any Bader charges are critic2's, on VASP's grid, and any moments are within the PAW spheres. The plane waves had a cutoff of 350 eV, with Gaussian smearing of 0.01 eV, and energies are taken to zero width. The k-mesh was 2×2×1, shifted off Γ. Each final structure was run with and without spin, unless it had closed shells and a gap of over 0.4 eV, and the lower state kept. HSE06 and PBEsol repeated the main sites as single points on r²SCAN's structures, at 350 and 350 eV. The structures were scaled by 0.998 for PBEsol, which brings the pure host to that functional's own volume. HSE06 began from r²SCAN's spin, at the one k-point (¼, ¼, ¼) and with a coarser grid for the orbitals, and its energies add r²SCAN's change from those to its own mesh and grid. There is no spin–orbit coupling, and no vibration or temperature. Neighbours are listed out to 3.26 Å, or to 1.22 times the nearest one's distance if that is more. The clean fault's and the perfect crystal's values are from smaller cells, with their own meshes and cutoffs. VASP's warning BRMIX is harmless where it comes from starting a charged cell with neutral atoms' densities.", "known_errors": "No segregation energy has been checked against a measurement. Wider or longer cells moved ten guests' energies by 0.003 eV (3%) on average, and at most by 0.019. A search with about three times the starts, and harder shakes, changed one of 32 cases drawn at random by over 0.01 eV: an interstitial H, by 0.08. None of those guests had a lone pair. Any checks and tests that are quoted were made in another program, our DFT code, on like cells. On 33 cases in semiconductors, the two programs' segregation energies differed on average by 0.005 eV (2%) in r²SCAN and 0.004 (2%) in HSE06, and at most by 0.04 of 1.5 eV.", "segregation_energy_on_the_site_nearest_the_fault's_middle_eV": {"r2SCAN": 0.008, "HSE06": 0.004, "PBEsol": 0.002}, "agreement": "Every method is within 0.01 of zero.", "sites": [{"height_ang": -0.45, "segregation_energy_eV": {"r2SCAN": 0.008, "HSE06": 0.004, "PBEsol": 0.002}, "r2SCAN": {"without_the_guest": {"stacking": "hexagonal", "neighbours_ang": "3 Al at 2.679, 1 Al at 2.688"}, "neighbours_ang": "3 Al at 2.535, 1 Al at 2.550", "move_off_the_site_ang": 0.01, "bader_charge_e": -1.6, "gap_on_a_mesh_that_misses_the_band_edges_eV": 1.34}}, {"height_ang": 3.14, "segregation_energy_eV": {"r2SCAN": 0.008, "HSE06": 0.003, "PBEsol": 0.002}, "r2SCAN": {"without_the_guest": {"stacking": "hexagonal", "neighbours_ang": "3 Al at 2.677, 1 Al at 2.688"}, "neighbours_ang": "3 Al at 2.536, 1 Al at 2.546", "move_off_the_site_ang": 0.0, "bader_charge_e": -1.6, "gap_on_a_mesh_that_misses_the_band_edges_eV": 1.4}}, {"height_ang": -4.03, "segregation_energy_eV": {"r2SCAN": 0.009}, "r2SCAN": {"without_the_guest": {"stacking": "cubic", "neighbours_ang": "4 Al at 2.678"}, "neighbours_ang": "4 Al at 2.535", "move_off_the_site_ang": 0.01, "bader_charge_e": -1.6, "gap_on_a_mesh_that_misses_the_band_edges_eV": 1.35}}, {"height_ang": -11.17, "segregation_energy_eV": {"r2SCAN": 0.006}, "r2SCAN": {"without_the_guest": {"stacking": "cubic", "neighbours_ang": "4 Al at 2.676"}, "neighbours_ang": "1 Al at 2.533, 3 Al at 2.538", "move_off_the_site_ang": 0.0, "bader_charge_e": -1.6, "gap_on_a_mesh_that_misses_the_band_edges_eV": 1.35}}, {"height_ang": 13.84, "role": "the reference", "stands_at_eV": 0.0, "r2SCAN": {"without_the_guest": {"stacking": "cubic", "neighbours_ang": "4 Al at 2.676"}, "neighbours_ang": "3 Al at 2.536, 1 Al at 2.539", "move_off_the_site_ang": 0.0, "bader_charge_e": -1.6, "gap_on_a_mesh_that_misses_the_band_edges_eV": 1.35}}], "clean_fault_r2SCAN": {"energy_mJ_per_m2": 29.4, "expansion_along_the_normal_ang": 0.032, "volume_for_each_site_ang3": 29.55}, "perfect_crystal_r2SCAN": {"space_group": "F-43m (216)", "unstrained_cell_to_which_the_indices_refer": {"a_ang": 6.181, "b_ang": 6.181, "c_ang": 6.181, "alpha": 90.0, "beta": 90.0, "gamma": 90.0}, "bulk_modulus_at_fixed_shape_and_sites_GPa": 56, "unstrained_gap_on_its_own_denser_mesh_eV": 1.49}, "structures_r2SCAN": {"about": "The atoms are those nearest the guest, in Å from it, with z along the fault's normal.", "cell_ang": [[13.112, -7.57, 0.0], [0.0, 15.14, 0.0], [0.0, 0.0, 28.58]], "at_a_height_of_-0.45_ang": ["S 0.000 0.000 0.000", "Al 2.071 1.195 0.843", "Al 0.000 -2.391 0.843", "Al -2.070 1.195 0.843", "Al 0.002 0.000 -2.550", "Sb -4.308 -0.020 -0.019", "Sb 2.138 3.741 -0.019", "Sb 4.309 -0.020 -0.019", "Sb -2.171 -3.722 -0.019", "Sb -2.137 3.741 -0.019", "Sb 2.172 -3.722 -0.019", "Sb -2.145 1.238 3.532", "Sb 2.148 1.238 3.532", "Sb 0.002 -2.480 3.532", "Sb -2.164 1.250 -3.526", "Sb 2.167 1.250 -3.526", "Sb 0.002 -2.501 -3.526", "Al 0.002 -0.001 4.519"], "at_the_reference": ["S 0.000 0.000 0.000", "Al -0.001 -0.001 -2.534", "Al -2.071 -1.197 0.845", "Al 0.000 2.393 0.845", "Al 2.073 -1.198 0.845", "Sb -2.141 -1.237 3.522", "Sb 0.000 2.472 3.522", "Sb 2.141 -1.237 3.522", "Sb 2.162 1.248 -3.508", "Sb -0.001 -2.498 -3.508", "Sb -2.164 1.248 -3.508", "Sb 2.168 3.727 -0.010", "Sb 4.312 0.013 -0.010", "Sb -2.144 -3.741 -0.010", "Sb -4.312 0.013 -0.010", "Sb -2.168 3.727 -0.010", "Sb 2.144 -3.742 -0.010"]}, "run_times": ["r²SCAN relaxation of the perfect crystal, in VASP (2 atoms): 139 s on 16 vCPUs (AMD EPYC).", "r²SCAN relaxation of a fault, with single points of it and of the perfect crystal, in VASP, 2 runs (16 to 28 atoms): 606 to 911 s each on 32 vCPUs (AMD EPYC, Intel Xeon).", "a search of a guest's sites and forms on the learned potential PET-MAD (192 atoms): 55 s on 16 vCPUs (Intel Xeon).", "r²SCAN runs of the wide cell without a guest, in VASP, 2 runs (192 atoms): 1,439 to 4,555 s each on 32 vCPUs (AMD EPYC).", "r²SCAN relaxation and single point of a guest at one site, in VASP, 5 runs (192 atoms): 3,082 to 4,131 s each on 32 vCPUs (AMD EPYC, Intel Xeon).", "HSE06 single points on r²SCAN's structures, in VASP, 3 runs (192 atoms): 2,364 to 3,226 s each on 32 vCPUs (AMD EPYC).", "PBEsol search for the perfect crystal's volume, in VASP (2 atoms): 26 s on 16 vCPUs (AMD EPYC).", "PBEsol single points on r²SCAN's structures, in VASP, 3 runs (192 atoms): 446 to 621 s each on 32 vCPUs (AMD EPYC, Intel Xeon)."]}